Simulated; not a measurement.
{"material": "Cmcm CaPtO₃(010) on Pmc2₁ AlInN₂(010) [wurtzite (10-10)]", "family": "junctions of semiconductors and insulators", "design": {"substrate": "AlInN2", "film": "CaPtO3", "fit": 1}, "method": "One abrupt interface between two stoichiometric slabs in vacuum, at 0 K, with the film strained to the substrate. Indices are on the axes of each space group's standard setting. Each crystal was relaxed beforehand in r²SCAN+rVV10 in VASP. The learned potential PET-MAD ranked its faces and endings, and with D3 chose the arrangement, and but for magnetic metals and some other magnets set the film's thinning and inner displacements and each slab's far face, which DFT holds as they are. r²SCAN+rVV10 in our DFT code (PAW, 480 eV, dipole correction) relaxed up to 6 Å on each side of the interface, and the same atoms of each slab alone, for up to three pairs of endings. The values are those of the pair with the highest work of separation less the cost of its two cuts, which is the potential's less what the bare slabs gain in DFT. Band edges are those of the unstrained bulk crystals in HSE06, plus any spin–orbit shift from r²SCAN in VASP, lined up by the atoms' potentials in each slab's middle, and followed to the interface along any field there.", "check_against_measurements": {"summary": "The valence offsets were compared with published measurements on 103 pairs, whatever face was measured, and the conduction offsets on 40, many of them derived from measured gaps. They were 0.91 and 0.93 eV off (root mean square). Half of the valence offsets were within 0.38 eV, but 19 missed by over 1 eV, and the worst by 3.9 eV. Sorted afterwards, those with a face that is said to be made neutral by a partly filled plane, or with a warning of a field, did no better than predicting no change, and those with a gap of over 6 eV were about 1.2 eV off. The work and the dipole are unchecked. About a fifth of the library was added after this comparison: most of its magnets, ordered alloys and semimetals, every crystal of over 24 atoms, and those with Pr, Nd or a noble gas.", "properties": {"valence offset": {"bar": "missed, with a mean error in a change of 0.92 eV, against a bar of 0.35 and 1.76 for predicting no change", "least_change_taken_as_resolved": "0.95 eV"}, "conduction offset": {"bar": "missed, with a mean error in a change of 0.70 eV, against a bar of 0.35 and 1.42 for predicting no change", "least_change_taken_as_resolved": "0.95 eV"}}}, "known_limit": "Our DFT code often warns that a k-mesh, which is shifted off Γ, lacks the crystal's symmetry. For 107 bulk crystals with that warning, the HSE06 gaps were within 0.1 eV of VASP's. Its effect on the slabs is untested.", "warnings": ["Under this face, AlInN₂'s ordered cell has planes with unlike shares of In and Al, where a random alloy's are alike. So its bare levels and the values belong to this ordering and ending, and needn't be the alloy's.", "AlInN₂ is a small ordered cell, which stands for a crystal whose mixed atoms are usually disordered. Its gap and band edges may differ from a random one's by a few tenths of an eV.", "Nothing tests how far the two crystals would react in time, or whether this interface could be grown. Other faces, endings or oxygen contents can give very different values."], "caution": "Some of these results are doubtful; see the notes after them.", "substrate": {"formula": "AlInN2", "space_group": "Pmc2_1", "lattice_lengths_A": [3.288, 5.762, 5.368], "face": "(010)", "cells_in_the_ending": 1, "outer_planes_before_relaxing": "InN, AlN at 1.0 Å, AlN at 2.7 Å", "on_the_relaxed_bare_face": "each element's outermost atom lies at a depth of 0.0 Å for N, 0.1 Å for In and 0.8 Å for Al", "hse06_gap_eV": 2.51, "r2scan_rvv10_gap_without_spin_orbit_coupling_eV": 1.75, "spin_orbit_coupling_included": true, "bare_ionisation_energy_eV": 6.04, "bare_electron_affinity_eV": 3.53}, "film": {"formula": "CaPtO3", "space_group": "Cmcm", "lattice_lengths_A": [3.142, 9.849, 7.357], "face": "(010)", "cells_in_the_ending": 1, "outer_planes_before_relaxing": "O, Pt at 1.3 Å, O at 2.1 Å, O at 2.5 Å (the cut goes through a plane of O₂, and leaves it partly filled, with O)", "on_the_relaxed_bare_face": "each element's outermost atom lies at a depth of 0.0 Å for O, 1.1 Å for Pt and 3.5 Å for Ca", "note": "The lattice lengths are the unstrained crystal's, and the bare levels the strained film's.", "hse06_gap_eV": 3.11, "r2scan_rvv10_gap_without_spin_orbit_coupling_eV": 1.64, "spin_orbit_coupling_included": true, "bare_ionisation_energy_eV": 8.7, "bare_electron_affinity_eV": 5.59}, "fit": "3 cells of CaPtO₃(010) on 4 of AlInN₂(010), with [100] along [100], in 70.6 Å² and 278 atoms; the film is strained by +4.7% and −2.7% in the plane and −0.4% along its normal", "values": {"valence_offset_eV": -0.14, "conduction_offset_eV": 0.45, "work_of_separation_J_per_m2": 2.26, "shortest_distance_across_A": 2.06, "interface_dipole_eV": 2.52, "alignment": "between types I and II, as the two valence edges are nearly level"}, "standard_errors": {}, "definitions": {"valence_offset_eV": "The film's valence edge less the substrate's.", "conduction_offset_eV": "The film's conduction edge less the substrate's.", "work_of_separation_J_per_m2": "The energy to part the interface into two relaxed slabs, with the film still strained.", "shortest_distance_across_A": "The shortest distance between an atom of the substrate and one of the film.", "interface_dipole_eV": "How far joining raises the film's levels against the substrate's, from where a common vacuum level puts them."}, "search": ["the learned potential PET-MAD, with D3's dispersion, relaxed 32 placings of 3 pairs of endings, and has a work of separation of 1.73 J/m² for this one", "AlInN₂ ends, before relaxing and in one cell of its face, in InN, AlN at 1.0 Å, AlN at 2.7 Å", "CaPtO₃ ends, before relaxing and in one cell of its face, in O, Pt at 1.3 Å, O at 2.1 Å, O at 2.5 Å (the cut goes through a plane of O₂, and leaves it partly filled, with O)", "AlInN₂'s indices are on its ordered cell's axes, and its (010) is the (10-10) face of its parent wurtzite"], "other_endings": ["in the same DFT with CaPtO₃ ending in Ca, O₂ at 1.2 Å, O at 1.7 Å, Pt₂ at 2.5 Å (the cut goes through a plane of Ca₂, and leaves it partly filled, with Ca), which ranks 0.86 J/m² behind: valence offset +0.64 eV, conduction offset +1.23 eV, dipole −2.83 eV and work of separation 1.27 J/m², with a bare ionisation energy of 2.57 eV for CaPtO₃ and Ca–N nearest across (its joined cell's furthest atom, of Ca, moved 0.89 Å; less sure, for states deep in a bare slab's gap)", "in the same DFT with CaPtO₃ ending in Ca, O₂ at 1.2 Å, O at 1.6 Å, Pt₂ at 2.5 Å (the cut goes through a plane of Ca₂, and leaves it partly filled, with Ca), which ranks 0.97 J/m² behind: valence offset +0.15 eV, conduction offset +0.74 eV, dipole −2.47 eV and work of separation 1.47 J/m², with a bare ionisation energy of 3.43 eV for CaPtO₃ and O–In nearest across (its joined cell's furthest atom, of Ca, moved 0.78 Å; less sure, for a field in a slab and states deep in a bare slab's gap)"], "bonding": "shortest distance across 2.06 Å (Pt–N, the film's atom first); contacts within 1.17 times their covalent radii and 0.7 Å of both atoms' shortest: Pt–N 4.2 per nm² at 2.06–2.09 Å, O–In 2.8 per nm² at 2.26–2.32 Å", "structure": {"cell_A": [[3.288, 0.0, 0.0], [0.0, 21.473, 0.0], [0.0, 0.0, 64.0]], "symbols": "In N Al N N Al N In In N Al N N Al N In In N Al N N Al N In In N Al N N Al N In In N Al N N Al N In In N Al N N Al N In In N Al N N Al N In In N Al N N Al N In In N Al N N Al N In In N Al N N Al N In In N Al N N Al N In In N Al N N Al N In In N Al N N Al N In In N Al N N Al N In In N Al N N Al N In In N Al N N Al N In O Pt O O Ca Ca O O O Pt Pt O O O Ca Ca O O O Pt Pt O O O Ca Ca O O O Pt Pt O O O Ca Ca O O O Pt Pt O O O Ca Ca O O Pt O O Pt O O Ca Ca O O O Pt Pt O O O Ca Ca O O O Pt Pt O O O Ca Ca O O O Pt Pt O O O Ca Ca O O O Pt Pt O O O Ca Ca O O Pt O O Pt O O Ca Ca O O O Pt Pt O O O Ca Ca O O O Pt Pt O O O Ca Ca O O O Pt Pt O O O Ca Ca O O O Pt Pt O O O Ca Ca O O Pt O", "substrate_atoms": 128, "positions_from_the_learned_potential_A": [[3.29, 5.17, 7.85], [3.29, 3.13, 7.69], [1.64, 2.66, 8.47], [1.64, 0.78, 8.71], [1.64, 3.48, 10.24], [1.64, 5.35, 10.45], [3.29, 0.51, 11.27], [3.29, 2.69, 11.33], [0.0, 5.36, 13.36], [0.0, 3.18, 13.44], [1.64, 2.67, 14.31], [1.64, 0.8, 14.46], [1.64, 3.48, 16.0], [1.64, 5.36, 16.16], [0.0, 0.5, 17.02], [0.0, 2.68, 17.1], [0.0, 5.36, 19.13], [0.0, 3.18, 19.21], [1.64, 2.67, 20.07], [1.64, 0.8, 20.22], [1.64, 3.48, 21.77], [1.64, 5.36, 21.92], [0.0, 0.5, 22.78], [0.0, 2.68, 22.86], [0.09, 5.36, 24.85], [3.27, 3.21, 24.97], [1.62, 2.68, 25.84], [1.55, 0.82, 25.94], [1.64, 3.5, 27.55], [1.84, 5.37, 27.59], [3.09, 0.69, 28.46], [3.27, 2.82, 28.73], [3.29, 10.54, 7.85], [3.29, 8.5, 7.69], [1.64, 8.03, 8.47], [1.64, 6.15, 8.71], [1.64, 8.84, 10.24], [1.64, 10.71, 10.45], [3.29, 5.88, 11.27], [3.29, 8.06, 11.33], [0.0, 10.73, 13.36], [0.0, 8.55, 13.44], [1.64, 8.04, 14.31], [1.64, 6.16, 14.46], [1.64, 8.85, 16.0], [1.64, 10.73, 16.16], [0.0, 5.87, 17.02], [0.0, 8.05, 17.1], [0.0, 10.73, 19.13], [0.0, 8.55, 19.21], [1.64, 8.04, 20.07], [1.64, 6.16, 20.22], [1.64, 8.85, 21.77], [1.64, 10.73, 21.92], [0.0, 5.87, 22.78], [0.0, 8.05, 22.86], [0.03, 10.76, 24.89], [0.02, 8.57, 24.95], [1.67, 8.06, 25.79], [1.74, 6.18, 25.91], [1.62, 8.88, 27.51], [1.67, 10.79, 27.72], [0.24, 5.94, 28.36], [3.24, 8.07, 28.51], [3.29, 15.91, 7.85], [3.29, 13.87, 7.69], [1.64, 13.4, 8.47], [1.64, 11.52, 8.71], [1.64, 14.21, 10.24], [1.64, 16.08, 10.45], [3.29, 11.25, 11.27], [3.29, 13.43, 11.33], [0.0, 16.1, 13.36], [0.0, 13.92, 13.44], [1.64, 13.41, 14.31], [1.64, 11.53, 14.46], [1.64, 14.22, 16.0], [1.64, 16.09, 16.16], [0.0, 11.24, 17.02], [0.0, 13.42, 17.1], [0.0, 16.1, 19.13], [0.0, 13.92, 19.21], [1.64, 13.41, 20.07], [1.64, 11.53, 20.22], [1.64, 14.22, 21.77], [1.64, 16.09, 21.92], [0.0, 11.24, 22.78], [0.0, 13.42, 22.86], [3.22, 16.12, 24.96], [0.04, 13.94, 24.93], [1.69, 13.42, 25.76], [1.67, 11.54, 25.95], [1.76, 14.25, 27.42], [1.49, 16.09, 27.95], [0.02, 11.25, 28.48], [0.12, 13.32, 28.47], [3.29, 21.27, 7.85], [3.29, 19.24, 7.69], [1.64, 18.77, 8.47], [1.64, 16.89, 8.71], [1.64, 19.58, 10.24], [1.64, 21.45, 10.45], [3.29, 16.61, 11.27], [3.29, 18.8, 11.33], [0.0, 21.47, 13.36], [0.0, 19.29, 13.44], [1.64, 18.78, 14.31], [1.64, 16.9, 14.46], [1.64, 19.58, 16.0], [1.64, 21.46, 16.16], [0.0, 16.6, 17.02], [0.0, 18.78, 17.1], [0.0, 21.47, 19.13], [0.0, 19.29, 19.21], [1.64, 18.78, 20.07], [1.64, 16.9, 20.22], [1.64, 19.58, 21.77], [1.64, 21.46, 21.92], [0.0, 16.6, 22.78], [0.0, 18.78, 22.86], [3.2, 21.45, 24.89], [3.26, 19.27, 24.93], [1.62, 18.77, 25.81], [1.56, 16.9, 26.12], [1.67, 19.69, 27.41], [1.49, 0.08, 27.67], [3.07, 16.82, 28.77], [0.05, 18.91, 28.54], [2.59, 12.71, 56.31], [0.94, 12.89, 55.2], [0.95, 11.19, 54.25], [2.59, 13.48, 53.98], [0.95, 14.69, 52.73], [2.59, 11.36, 52.78], [0.95, 9.76, 51.61], [0.95, 12.7, 51.52], [2.59, 14.84, 51.21], [2.59, 13.05, 50.31], [2.59, 16.63, 50.35], [2.59, 11.26, 49.46], [0.95, 16.31, 49.1], [0.95, 13.37, 49.1], [2.59, 14.84, 47.88], [0.95, 11.26, 47.88], [2.59, 9.79, 46.66], [2.59, 12.74, 46.66], [0.95, 14.84, 46.3], [0.95, 13.05, 45.43], [0.95, 16.63, 45.43], [0.95, 11.26, 44.55], [2.59, 16.31, 44.19], [2.59, 13.37, 44.19], [0.95, 14.84, 42.97], [2.59, 11.26, 42.97], [0.95, 9.79, 41.75], [0.95, 12.74, 41.75], [2.59, 14.84, 41.39], [2.59, 13.05, 40.52], [2.59, 16.63, 40.52], [2.59, 11.26, 39.65], [0.95, 16.31, 39.28], [0.95, 13.37, 39.28], [2.59, 14.84, 38.06], [0.95, 11.26, 38.07], [2.59, 9.79, 36.85], [2.59, 12.74, 36.85], [0.95, 14.84, 36.48], [0.95, 13.09, 35.65], [0.96, 16.66, 35.59], [0.96, 11.3, 34.67], [2.63, 16.37, 34.36], [2.6, 13.49, 34.49], [1.14, 14.95, 33.17], [2.62, 11.64, 33.3], [2.45, 7.14, 30.43], [2.79, 14.11, 31.94], [2.89, 15.79, 30.64], [1.21, 14.97, 29.76], [2.59, 5.56, 56.31], [0.94, 5.73, 55.2], [0.95, 4.03, 54.25], [2.59, 6.33, 53.98], [0.95, 7.53, 52.73], [2.59, 4.2, 52.78], [0.95, 2.6, 51.61], [0.95, 5.54, 51.52], [2.59, 7.68, 51.21], [2.59, 5.89, 50.31], [2.59, 9.47, 50.35], [2.59, 4.1, 49.46], [0.95, 9.16, 49.1], [0.95, 6.21, 49.1], [2.59, 7.68, 47.88], [0.95, 4.1, 47.88], [2.59, 2.63, 46.66], [2.59, 5.58, 46.66], [0.95, 7.68, 46.3], [0.95, 5.89, 45.43], [0.95, 9.47, 45.43], [0.95, 4.1, 44.55], [2.59, 9.16, 44.19], [2.59, 6.21, 44.19], [0.95, 7.68, 42.97], [2.59, 4.1, 42.97], [0.95, 2.63, 41.75], [0.95, 5.58, 41.75], [2.59, 7.68, 41.39], [2.59, 5.89, 40.52], [2.59, 9.47, 40.52], [2.59, 4.1, 39.65], [0.95, 9.16, 39.28], [0.95, 6.21, 39.28], [2.59, 7.68, 38.06], [0.95, 4.1, 38.07], [2.59, 2.63, 36.85], [2.59, 5.58, 36.85], [0.95, 7.68, 36.48], [0.95, 5.89, 35.65], [0.95, 9.46, 35.55], [0.94, 4.1, 34.72], [2.59, 9.26, 34.23], [2.59, 6.2, 34.53], [2.6, 7.41, 32.77], [2.58, 4.29, 33.16], [1.08, 1.16, 30.89], [0.95, 5.87, 32.41], [0.74, 5.77, 30.37], [2.47, 4.45, 30.44], [2.59, 19.87, 56.31], [0.94, 20.05, 55.2], [0.95, 18.35, 54.25], [2.59, 20.64, 53.98], [0.95, 0.38, 52.73], [2.59, 18.52, 52.78], [0.95, 16.92, 51.61], [0.95, 19.86, 51.52], [2.59, 0.52, 51.21], [2.59, 20.2, 50.31], [2.59, 2.32, 50.35], [2.59, 18.42, 49.46], [0.95, 2.0, 49.1], [0.95, 20.52, 49.1], [2.59, 0.53, 47.88], [0.95, 18.42, 47.88], [2.59, 16.94, 46.66], [2.59, 19.89, 46.66], [0.95, 0.53, 46.3], [0.95, 20.21, 45.43], [0.95, 2.31, 45.43], [0.95, 18.42, 44.55], [2.59, 2.0, 44.19], [2.59, 20.52, 44.19], [0.95, 0.53, 42.97], [2.59, 18.42, 42.97], [0.95, 16.94, 41.75], [0.95, 19.89, 41.75], [2.59, 0.53, 41.39], [2.59, 20.21, 40.52], [2.59, 2.31, 40.52], [2.59, 18.42, 39.65], [0.95, 2.0, 39.28], [0.95, 20.52, 39.28], [2.59, 0.53, 38.06], [0.95, 18.42, 38.07], [2.59, 16.94, 36.85], [2.59, 19.89, 36.85], [0.95, 0.53, 36.48], [0.95, 20.2, 35.65], [0.95, 2.31, 35.58], [0.96, 18.44, 34.67], [2.6, 2.02, 34.29], [2.6, 20.54, 34.51], [1.05, 0.32, 33.14], [2.6, 18.44, 33.02], [1.2, 16.73, 31.61], [2.68, 20.56, 32.17], [2.77, 21.44, 30.4], [1.04, 20.23, 29.99]], "relaxed_positions_A": [[3.29, 5.17, 7.85], [3.29, 3.13, 7.69], [1.64, 2.66, 8.47], [1.64, 0.78, 8.71], [1.64, 3.48, 10.24], [1.64, 5.35, 10.45], [3.29, 0.51, 11.27], [3.29, 2.69, 11.33], [0.0, 5.36, 13.36], [0.0, 3.18, 13.44], [1.64, 2.67, 14.31], [1.64, 0.8, 14.46], [1.64, 3.48, 16.0], [1.64, 5.36, 16.16], [0.0, 0.5, 17.02], [0.0, 2.68, 17.1], [0.0, 5.36, 19.13], [0.0, 3.18, 19.21], [1.64, 2.67, 20.07], [1.64, 0.8, 20.22], [1.64, 3.48, 21.77], [1.64, 5.36, 21.92], [0.0, 0.5, 22.78], [0.0, 2.68, 22.86], [0.02, 5.37, 24.9], [3.28, 3.18, 25.0], [1.63, 2.66, 25.84], [1.68, 0.77, 25.97], [1.59, 3.45, 27.62], [1.69, 5.36, 27.78], [3.4, 0.41, 28.42], [3.2, 2.53, 28.58], [3.29, 10.54, 7.85], [3.29, 8.5, 7.69], [1.64, 8.03, 8.47], [1.64, 6.15, 8.71], [1.64, 8.84, 10.24], [1.64, 10.71, 10.45], [3.29, 5.88, 11.27], [3.29, 8.06, 11.33], [0.0, 10.73, 13.36], [0.0, 8.55, 13.44], [1.64, 8.04, 14.31], [1.64, 6.16, 14.46], [1.64, 8.85, 16.0], [1.64, 10.73, 16.16], [0.0, 5.87, 17.02], [0.0, 8.05, 17.1], [0.0, 10.73, 19.13], [0.0, 8.55, 19.21], [1.64, 8.04, 20.07], [1.64, 6.16, 20.22], [1.64, 8.85, 21.77], [1.64, 10.73, 21.92], [0.0, 5.87, 22.78], [0.0, 8.05, 22.86], [-0.01, 10.72, 24.9], [-0.03, 8.52, 24.95], [1.61, 8.02, 25.8], [1.66, 6.14, 26.03], [1.56, 8.91, 27.46], [1.61, 10.79, 27.73], [0.06, 5.94, 28.54], [3.19, 8.13, 28.49], [3.29, 15.91, 7.85], [3.29, 13.87, 7.69], [1.64, 13.4, 8.47], [1.64, 11.52, 8.71], [1.64, 14.21, 10.24], [1.64, 16.08, 10.45], [3.29, 11.25, 11.27], [3.29, 13.43, 11.33], [0.0, 16.1, 13.36], [0.0, 13.92, 13.44], [1.64, 13.41, 14.31], [1.64, 11.53, 14.46], [1.64, 14.22, 16.0], [1.64, 16.09, 16.16], [0.0, 11.24, 17.02], [0.0, 13.42, 17.1], [0.0, 16.1, 19.13], [0.0, 13.92, 19.21], [1.64, 13.41, 20.07], [1.64, 11.53, 20.22], [1.64, 14.22, 21.77], [1.64, 16.09, 21.92], [0.0, 11.24, 22.78], [0.0, 13.42, 22.86], [3.21, 16.08, 24.9], [0.01, 13.92, 24.92], [1.66, 13.39, 25.76], [1.63, 11.53, 25.95], [1.69, 14.2, 27.42], [1.53, 16.03, 27.72], [-0.03, 11.23, 28.54], [0.06, 13.33, 28.51], [3.29, 21.27, 7.85], [3.29, 19.24, 7.69], [1.64, 18.77, 8.47], [1.64, 16.89, 8.71], [1.64, 19.58, 10.24], [1.64, 21.45, 10.45], [3.29, 16.61, 11.27], [3.29, 18.8, 11.33], [0.0, 21.47, 13.36], [0.0, 19.29, 13.44], [1.64, 18.78, 14.31], [1.64, 16.9, 14.46], [1.64, 19.58, 16.0], [1.64, 21.46, 16.16], [0.0, 16.6, 17.02], [0.0, 18.78, 17.1], [0.0, 21.47, 19.13], [0.0, 19.29, 19.21], [1.64, 18.78, 20.07], [1.64, 16.9, 20.22], [1.64, 19.58, 21.77], [1.64, 21.46, 21.92], [0.0, 16.6, 22.78], [0.0, 18.78, 22.86], [3.32, 21.45, 24.87], [3.22, 19.27, 24.98], [1.57, 18.73, 25.85], [1.56, 16.87, 26.02], [1.54, 19.48, 27.57], [1.72, -0.13, 27.63], [3.13, 16.56, 28.62], [-0.14, 18.72, 28.72], [1.97, 13.73, 56.39], [0.32, 13.91, 55.28], [0.34, 12.21, 54.32], [1.97, 14.51, 54.06], [0.33, 15.71, 52.81], [1.98, 12.38, 52.86], [0.34, 10.78, 51.69], [0.33, 13.72, 51.6], [1.97, 15.86, 51.29], [1.98, 14.07, 50.39], [1.98, 17.65, 50.43], [1.98, 12.28, 49.54], [0.33, 17.34, 49.18], [0.33, 14.39, 49.18], [1.98, 15.86, 47.96], [0.33, 12.28, 47.96], [1.98, 10.81, 46.74], [1.98, 13.76, 46.74], [0.33, 15.86, 46.38], [0.33, 14.07, 45.51], [0.34, 17.65, 45.51], [0.33, 12.28, 44.63], [1.98, 17.34, 44.27], [1.98, 14.39, 44.27], [0.33, 15.86, 43.05], [1.98, 12.28, 43.05], [0.34, 10.81, 41.83], [0.33, 13.76, 41.83], [1.98, 15.86, 41.47], [1.98, 14.07, 40.6], [1.98, 17.65, 40.6], [1.98, 12.28, 39.73], [0.33, 17.34, 39.36], [0.33, 14.39, 39.36], [1.98, 15.86, 38.14], [0.33, 12.28, 38.15], [1.98, 10.81, 36.93], [1.98, 13.76, 36.93], [0.33, 15.86, 36.56], [0.32, 14.09, 35.73], [0.35, 17.67, 35.66], [0.32, 12.31, 34.74], [2.03, 17.44, 34.41], [1.95, 14.47, 34.62], [1.18, 15.86, 33.07], [1.98, 12.7, 33.25], [1.94, 7.61, 30.37], [2.86, 14.57, 32.26], [2.94, 15.63, 30.49], [1.23, 14.43, 30.1], [1.97, 6.58, 56.39], [0.32, 6.76, 55.28], [0.34, 5.05, 54.32], [1.97, 7.35, 54.06], [0.33, 8.56, 52.81], [1.98, 5.23, 52.86], [0.34, 3.62, 51.69], [0.33, 6.57, 51.6], [1.97, 8.7, 51.29], [1.98, 6.91, 50.39], [1.98, 10.5, 50.43], [1.98, 5.13, 49.54], [0.33, 10.18, 49.18], [0.33, 7.23, 49.18], [1.98, 8.71, 47.96], [0.33, 5.13, 47.96], [1.98, 3.65, 46.74], [1.98, 6.6, 46.74], [0.33, 8.7, 46.38], [0.33, 6.92, 45.51], [0.34, 10.49, 45.51], [0.33, 5.13, 44.63], [1.98, 10.18, 44.27], [1.98, 7.23, 44.27], [0.33, 8.71, 43.05], [1.98, 5.13, 43.05], [0.34, 3.65, 41.83], [0.33, 6.6, 41.83], [1.98, 8.7, 41.47], [1.98, 6.92, 40.6], [1.98, 10.49, 40.6], [1.98, 5.13, 39.73], [0.33, 10.18, 39.36], [0.33, 7.23, 39.36], [1.98, 8.71, 38.14], [0.33, 5.13, 38.15], [1.98, 3.65, 36.93], [1.98, 6.6, 36.93], [0.33, 8.7, 36.56], [0.33, 6.93, 35.74], [0.33, 10.48, 35.61], [0.33, 5.13, 34.85], [1.98, 10.21, 34.32], [1.98, 7.27, 34.61], [1.98, 8.39, 32.75], [1.97, 5.32, 33.33], [2.09, 1.36, 30.52], [0.34, 6.88, 32.54], [0.26, 6.28, 30.59], [1.92, 5.07, 30.91], [1.97, 20.89, 56.39], [0.32, 21.07, 55.28], [0.34, 19.37, 54.32], [1.97, 21.66, 54.06], [0.33, 1.4, 52.81], [1.98, 19.54, 52.86], [0.34, 17.94, 51.69], [0.33, 20.88, 51.6], [1.97, 1.54, 51.29], [1.98, 21.23, 50.39], [1.98, 3.34, 50.43], [1.98, 19.44, 49.54], [0.33, 3.02, 49.18], [0.33, 21.55, 49.18], [1.98, 1.55, 47.96], [0.33, 19.44, 47.96], [1.98, 17.97, 46.74], [1.98, 20.92, 46.74], [0.33, 1.55, 46.38], [0.33, 21.23, 45.51], [0.34, 3.34, 45.51], [0.33, 19.44, 44.63], [1.98, 3.02, 44.27], [1.98, 21.55, 44.27], [0.33, 1.55, 43.05], [1.98, 19.44, 43.05], [0.34, 17.97, 41.83], [0.33, 20.92, 41.83], [1.98, 1.55, 41.47], [1.98, 21.23, 40.6], [1.98, 3.34, 40.6], [1.98, 19.44, 39.73], [0.33, 3.02, 39.36], [0.33, 21.55, 39.36], [1.98, 1.55, 38.14], [0.33, 19.44, 38.15], [1.98, 17.97, 36.93], [1.98, 20.92, 36.93], [0.33, 1.55, 36.56], [0.34, 21.23, 35.73], [0.33, 3.33, 35.67], [0.37, 19.46, 34.78], [1.97, 3.06, 34.4], [1.99, 21.56, 34.59], [2.08, 1.37, 32.87], [2.02, 19.71, 33.19], [1.26, 16.81, 30.99], [3.72, 21.32, 32.46], [3.68, 21.5, 30.42], [2.12, 20.19, 30.42]], "largest_force_eV_per_A": 0.027}, "notes_on_the_results": {"warnings": ["The slab of CaPtO₃ carries a field, by which its levels are put 0.27 eV higher at the interface than in its middle. The values are less sure for that.", "Alone, the slab of CaPtO₃ has states deep in its gap, as a face that isn't fully reconstructed does. Its bare levels, the dipole and the work may therefore be far from a real surface's, and so may the line-up where the crystals hardly bond.", "The joined cell has rearranged, moving an atom of O in CaPtO₃ by 5.5 Å, and another search could end elsewhere."]}, "run_times": ["structure search with the learned potential PET-MAD and D3 (278 atoms): 888 s on 16 vCPUs (AMD EPYC).", "r²SCAN+rVV10 potentials and edges of a bulk crystal in our DFT code, 2 runs (8 to 10 atoms): 5 s each on 16 vCPUs (AMD EPYC).", "HSE06 band edges of a bulk crystal in our DFT code, 2 runs (8 to 10 atoms): 6 to 9 s each on 16 vCPUs (AMD EPYC).", "r²SCAN+rVV10 relaxation of a slab in our DFT code, 5 runs (278 atoms): 1,210 to 4,009 s each on 60 vCPUs (Intel Xeon).", "r²SCAN+rVV10 single point of a slab in our DFT code, 3 runs (278 atoms): 487 to 619 s each on 60 vCPUs (Intel Xeon).", "r²SCAN+rVV10 relaxation of a slab in our DFT code, 4 runs (128 to 150 atoms): 245 to 848 s each on 16 vCPUs (Intel Xeon).", "r²SCAN+rVV10 single point of a slab in our DFT code, 4 runs (128 to 150 atoms): 147 to 357 s each on 16 vCPUs (Intel Xeon)."]}